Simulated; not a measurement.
{"series": "Sn at the Σ3 (112)[1-10] symmetric tilt boundary of fcc metals", "what_changes": "the host", "about": "These values are gathered from the members' own records, and the series may have further members that aren't given here. A pair of members is compared in the methods that have both. The methods disagree on it if two put it in opposite orders, each by more than any stated margin, and it's otherwise too close to tell if one is within that margin. Signs are counted likewise. A percentage is null where the mean size is within the margin. Agreement between methods doesn't show that they're right.", "quantities": [{"quantity": "segregation energy, in eV: the guest's lowest form at the boundary less its lowest in the bulk, so negative where it's bound", "methods_and_checks": ["r²SCAN relaxations, from a learned potential's search, with the other methods as single points on those structures, scaled to their own lattices. They're at 0 K, with one guest in a small periodic cell. In our tests on 14 cases in metals, twice the area moved the lowest segregation energy by 0.04 eV on average (6% of the mean size, and at most 0.20 eV), and the change in the work of separation by 0.05 eV on average (5% of the mean size, and at most 0.39 eV). Harder searches on other potentials found a form over 0.05 eV lower, in the bulk or at the boundary, in none of 40 random cases, and on the faces in 1 of 40. This sort missed its lab check, of segregation energies in metals. Differences between guests' enthalpies in one metal were off by 0.43 eV, or 139% of their measured size. The median of three of our higher-energy boundaries stood for a polycrystal. Ours is the lowest site's energy at 0 K, while a measurement is made hot, and averages over many sites."], "members": [{"member": "Rh", "r²SCAN": -0.31, "PBEsol": -0.38, "RPBE": -0.31}, {"member": "Ir", "r²SCAN": -0.59, "PBEsol": -0.63, "RPBE": -0.58}], "agreement": {"margin": 0.05, "all methods": {"on_each_member's_sign": {"agree": 2, "disagree": 0}, "on_each_pair's_order": {"agree": 1, "disagree": 0}}, "PBEsol against r²SCAN": {"on_each_member's_sign": {"agree": 2, "disagree": 0}, "on_each_pair's_order": {"agree": 1, "disagree": 0}, "mean_difference": -0.055, "mean_absolute_difference_as_percent_of_the_mean_size": 12.2, "mean_absolute_difference_in_changes_between_members_as_percent_of_their_mean_size": 10.7}, "RPBE against r²SCAN": {"on_each_member's_sign": {"agree": 2, "disagree": 0}, "on_each_pair's_order": {"agree": 1, "disagree": 0}, "mean_difference": 0.005, "mean_absolute_difference_as_percent_of_the_mean_size": 1.1, "mean_absolute_difference_in_changes_between_members_as_percent_of_their_mean_size": 3.6}}}, {"quantity": "change in the ideal work of separation, in eV for each guest, when the boundary is parted into two free faces, with the guest in its lowest form on or just under either face", "methods_and_checks": ["r²SCAN relaxations, from a learned potential's search, with the other methods as single points on those structures, scaled to their own lattices. They're at 0 K, with one guest in a small periodic cell. In our tests on 14 cases in metals, twice the area moved the lowest segregation energy by 0.04 eV on average (6% of the mean size, and at most 0.20 eV), and the change in the work of separation by 0.05 eV on average (5% of the mean size, and at most 0.39 eV). Harder searches on other potentials found a form over 0.05 eV lower, in the bulk or at the boundary, in none of 40 random cases, and on the faces in 1 of 40. This sort passed its lab check, of the sign of a guest's effect on cohesion in metals. Most of those measurements are loose, and the size of the change is unchecked."], "members": [{"member": "Rh", "r²SCAN": -1.38, "PBEsol": -1.47, "RPBE": -1.22}, {"member": "Ir", "r²SCAN": -2.37, "PBEsol": -2.45, "RPBE": -2.25}], "agreement": {"margin": 0.05, "all methods": {"on_each_member's_sign": {"agree": 2, "disagree": 0}, "on_each_pair's_order": {"agree": 1, "disagree": 0}}, "PBEsol against r²SCAN": {"on_each_member's_sign": {"agree": 2, "disagree": 0}, "on_each_pair's_order": {"agree": 1, "disagree": 0}, "mean_difference": -0.085, "mean_absolute_difference_as_percent_of_the_mean_size": 4.5, "mean_absolute_difference_in_changes_between_members_as_percent_of_their_mean_size": 1.0}, "RPBE against r²SCAN": {"on_each_member's_sign": {"agree": 2, "disagree": 0}, "on_each_pair's_order": {"agree": 1, "disagree": 0}, "mean_difference": 0.14, "mean_absolute_difference_as_percent_of_the_mean_size": 7.5, "mean_absolute_difference_in_changes_between_members_as_percent_of_their_mean_size": 4.0}}}]}